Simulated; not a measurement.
{"material": "I-42d CuAlS₂(110) on Pnma YF₃(010)", "family": "junctions of semiconductors and insulators", "design": {"substrate": "YF3", "film": "CuAlS2", "fit": 1}, "method": "One abrupt interface between two stoichiometric slabs in vacuum, at 0 K, with the film strained to the substrate. Indices are on the axes of each space group's standard setting. Each crystal was relaxed beforehand in r²SCAN+rVV10 in VASP. The learned potential PET-MAD ranked its faces and endings, and with D3 chose the arrangement, and but for magnetic metals and some other magnets set the film's thinning and inner displacements and each slab's far face, which DFT holds as they are. r²SCAN+rVV10 in our DFT code (PAW, 480 eV, dipole correction) relaxed up to 6 Å on each side of the interface, and the same atoms of each slab alone, for up to three pairs of endings. The values are those of the pair with the highest work of separation less the cost of its two cuts, which is the potential's less what the bare slabs gain in DFT. Band edges are those of the unstrained bulk crystals in HSE06, plus any spin–orbit shift from r²SCAN in VASP, lined up by the atoms' potentials in each slab's middle, and followed to the interface along any field there.", "check_against_measurements": {"summary": "The valence offsets were compared with published measurements on 103 pairs, whatever face was measured, and the conduction offsets on 40, many of them derived from measured gaps. They were 0.91 and 0.93 eV off (root mean square). Half of the valence offsets were within 0.38 eV, but 19 missed by over 1 eV, and the worst by 3.9 eV. Sorted afterwards, those with a face that is said to be made neutral by a partly filled plane, or with a warning of a field, did no better than predicting no change, and those with a gap of over 6 eV were about 1.2 eV off. The work and the dipole are unchecked. About a fifth of the library was added after this comparison: most of its magnets, ordered alloys and semimetals, every crystal of over 24 atoms, and those with Pr, Nd or a noble gas.", "properties": {"valence offset": {"bar": "missed, with a mean error in a change of 0.92 eV, against a bar of 0.35 and 1.76 for predicting no change", "least_change_taken_as_resolved": "0.95 eV"}, "conduction offset": {"bar": "missed, with a mean error in a change of 0.70 eV, against a bar of 0.35 and 1.42 for predicting no change", "least_change_taken_as_resolved": "0.95 eV"}}}, "known_limit": "Our DFT code often warns that a k-mesh, which is shifted off Γ, lacks the crystal's symmetry. For 107 bulk crystals with that warning, the HSE06 gaps were within 0.1 eV of VASP's. Its effect on the slabs is untested.", "warnings": ["Nothing tests how far the two crystals would react in time, or whether this interface could be grown. Other faces, endings or oxygen contents can give very different values."], "caution": "Some of these results are doubtful; see the notes after them.", "substrate": {"formula": "YF3", "space_group": "Pnma", "lattice_lengths_A": [6.37, 6.835, 4.34], "face": "(010)", "cells_in_the_ending": 1, "outer_planes_before_relaxing": "F₂, Y₂F₂ at 1.3 Å, F₂ at 2.6 Å", "on_the_relaxed_bare_face": "each element's outermost atom lies at a depth of 0.0 Å for F and 1.3 Å for Y", "hse06_gap_eV": 10.31, "r2scan_rvv10_gap_without_spin_orbit_coupling_eV": 8.72, "spin_orbit_coupling_included": true, "bare_ionisation_energy_eV": 10.78, "bare_electron_affinity_eV": 0.47}, "film": {"formula": "CuAlS2", "space_group": "I-42d", "lattice_lengths_A": [5.277, 5.277, 10.446], "face": "(110)", "cells_in_the_ending": 1, "outer_planes_before_relaxing": "CuAlS₂, CuAlS₂ at 1.9 Å", "on_the_relaxed_bare_face": "each element's outermost atom lies at a depth of 0.0 Å for S, 0.8 Å for Cu and 0.9 Å for Al", "note": "The lattice lengths are the unstrained crystal's, and the bare levels the strained film's.", "hse06_gap_eV": 3.14, "r2scan_rvv10_gap_without_spin_orbit_coupling_eV": 2.24, "spin_orbit_coupling_included": true, "bare_ionisation_energy_eV": 6.49, "bare_electron_affinity_eV": 3.36}, "fit": "2 cells of CuAlS₂(110) on 3 of YF₃(010), with [1-10] along [101], in 82.9 Å² and 224 atoms; the film is strained by +5.0% and +1.3% in the plane and −2.4% along its normal", "values": {"valence_offset_eV": 5.19, "conduction_offset_eV": -1.99, "work_of_separation_J_per_m2": 0.58, "shortest_distance_across_A": 1.72, "interface_dipole_eV": 0.9, "alignment": "straddling (type I), with the lower conduction edge in CuAlS₂ and the higher valence edge in CuAlS₂"}, "standard_errors": {}, "definitions": {"valence_offset_eV": "The film's valence edge less the substrate's.", "conduction_offset_eV": "The film's conduction edge less the substrate's.", "work_of_separation_J_per_m2": "The energy to part the interface into two relaxed slabs, with the film still strained.", "shortest_distance_across_A": "The shortest distance between an atom of the substrate and one of the film.", "interface_dipole_eV": "How far joining raises the film's levels against the substrate's, from where a common vacuum level puts them."}, "search": ["the learned potential PET-MAD, with D3's dispersion, relaxed 32 placings, and has a work of separation of 0.62 J/m² for this one", "YF₃ ends, before relaxing and in one cell of its face, in F₂, Y₂F₂ at 1.3 Å, F₂ at 2.6 Å", "CuAlS₂ ends, before relaxing and in one cell of its face, in CuAlS₂, CuAlS₂ at 1.9 Å"], "other_endings": [], "bonding": "shortest distance across 1.72 Å (Al–F, the film's atom first); contacts within 1.17 times their covalent radii and 0.7 Å of both atoms' shortest: Al–F 2.4 per nm² at 1.72–1.81 Å, S–Y 4.8 per nm² at 2.96–3.28 Å", "structure": {"cell_A": [[4.34, 6.37, 0.0], [-8.679, 6.37, 0.0], [0.0, 0.0, 51.2]], "symbols": "F F Y Y F F F F F F Y Y F F F F F F Y Y F F F F F F Y Y F F F F F F Y Y F F F F F F Y Y F F F F F F Y Y F F F F F F Y Y F F F F F F Y Y F F F F F F Y Y F F F F F F Y Y F F F F F F Y Y F F F F F F Y Y F F F F F F Y Y F F F F F F Y Y F F F F F F Y Y F F F F F F Y Y F F F F F F Y Y F F F F S Cu Al S S Cu Al S S Cu Al S S Cu Al S S Cu Al S S Cu Al S S Cu Al S S Cu Al S S Cu Al S S Cu Al S S Cu Al S S Cu Al S S Cu Al S S Cu Al S S Cu Al S S Cu Al S S Cu Al S S Cu Al S S Cu Al S S Cu Al S", "substrate_atoms": 144, "positions_from_the_learned_potential_A": [[-1.57, 10.56, 6.55], [-0.6, 7.38, 6.55], [-4.68, 5.56, 7.82], [-1.83, 8.74, 7.82], [-3.89, 9.69, 7.78], [-2.61, 6.5, 7.78], [-0.55, 7.42, 9.14], [-1.62, 10.61, 9.14], [-3.82, 11.7, 9.97], [-2.69, 8.51, 9.97], [-4.07, 7.21, 11.26], [-2.45, 10.39, 11.26], [-0.37, 9.42, 11.27], [-6.14, 6.23, 11.27], [-2.68, 8.5, 12.55], [-3.83, 11.68, 12.55], [-1.66, 10.61, 13.41], [-0.51, 7.43, 13.41], [-4.61, 5.54, 14.69], [-1.9, 8.72, 14.69], [-3.97, 9.69, 14.69], [-2.54, 6.5, 14.69], [-0.51, 7.43, 15.97], [-1.66, 10.61, 15.97], [-3.83, 11.68, 16.83], [-2.68, 8.5, 16.83], [-4.07, 7.2, 18.11], [-2.44, 10.39, 18.11], [-0.37, 9.42, 18.11], [-6.14, 6.24, 18.11], [-2.68, 8.5, 19.39], [-3.83, 11.68, 19.39], [-1.66, 10.61, 20.25], [-0.51, 7.43, 20.25], [-4.58, 5.56, 21.48], [-1.9, 8.72, 21.51], [-3.97, 9.69, 21.51], [-2.5, 6.5, 21.51], [-0.54, 7.39, 22.89], [-1.56, 10.65, 22.78], [-3.77, 11.6, 23.65], [-2.68, 8.63, 23.63], [-4.01, 7.32, 24.93], [-2.09, 10.58, 24.94], [-0.25, 9.26, 25.02], [-6.22, 6.55, 24.85], [-2.77, 8.89, 26.06], [-3.61, 11.6, 26.11], [2.77, 4.19, 6.55], [-4.94, 7.38, 6.55], [-4.68, 11.93, 7.82], [-6.17, 8.74, 7.82], [0.45, 3.32, 7.78], [-6.95, 6.5, 7.78], [-4.89, 7.42, 9.14], [2.72, 4.24, 9.14], [0.52, 5.33, 9.97], [-7.03, 8.51, 9.97], [0.27, 0.84, 11.26], [1.89, 4.02, 11.26], [-4.71, 9.42, 11.27], [2.54, 6.23, 11.27], [-7.02, 8.5, 12.55], [0.51, 5.31, 12.55], [2.68, 4.24, 13.41], [-4.85, 7.43, 13.41], [-4.61, 11.91, 14.69], [-6.24, 8.72, 14.69], [0.37, 3.32, 14.69], [-6.88, 6.5, 14.69], [-4.85, 7.43, 15.97], [2.68, 4.24, 15.97], [0.51, 5.31, 16.83], [-7.02, 8.5, 16.83], [0.27, 0.83, 18.11], [1.9, 4.02, 18.11], [-4.71, 9.42, 18.11], [2.54, 6.24, 18.11], [-7.02, 8.5, 19.39], [0.51, 5.31, 19.39], [2.68, 4.24, 20.25], [-4.85, 7.43, 20.25], [-4.59, 11.87, 21.51], [-6.27, 8.72, 21.53], [0.35, 3.31, 21.53], [-6.88, 6.52, 21.55], [-4.85, 7.47, 22.79], [2.65, 4.24, 22.85], [0.45, 5.3, 23.71], [1.45, 2.21, 23.71], [0.26, 0.71, 24.94], [1.77, 4.04, 24.98], [-5.15, 9.22, 25.12], [2.56, 6.15, 25.08], [-4.67, 7.42, 27.03], [0.49, 5.27, 26.3], [-1.57, 4.19, 6.55], [-0.6, 1.01, 6.55], [-0.34, 5.56, 7.82], [-1.83, 2.38, 7.82], [-3.89, 3.32, 7.78], [1.73, 6.5, 7.78], [-0.55, 1.05, 9.14], [-1.62, 4.24, 9.14], [-3.82, 5.33, 9.97], [-2.69, 2.14, 9.97], [0.27, 7.21, 11.26], [-2.45, 4.02, 11.26], [-0.37, 3.05, 11.27], [-1.8, 6.23, 11.27], [-2.68, 2.13, 12.55], [-3.83, 5.31, 12.55], [-1.66, 4.24, 13.41], [-0.51, 1.06, 13.41], [-0.27, 5.54, 14.69], [-1.9, 2.35, 14.69], [-3.97, 3.32, 14.69], [1.8, 6.5, 14.69], [-0.51, 1.06, 15.97], [-1.66, 4.24, 15.97], [-3.83, 5.31, 16.83], [-2.68, 2.13, 16.83], [0.27, 7.2, 18.11], [-2.44, 4.02, 18.11], [-0.37, 3.05, 18.11], [-1.8, 6.24, 18.11], [-2.68, 2.13, 19.39], [-3.83, 5.31, 19.39], [-1.66, 4.24, 20.25], [-0.51, 1.06, 20.25], [-0.29, 5.53, 21.51], [-1.91, 2.31, 21.53], [-3.95, 3.29, 21.56], [1.77, 6.5, 21.55], [-0.55, 0.98, 22.83], [-1.63, 4.15, 22.89], [-3.71, 5.35, 23.55], [-2.63, 2.04, 23.84], [0.2, 7.09, 25.06], [-2.55, 4.0, 24.96], [-0.4, 2.98, 25.26], [-1.9, 6.18, 25.14], [1.75, 8.26, 26.52], [-4.4, 5.16, 25.79], [0.14, 4.31, 44.65], [-2.35, 8.63, 43.85], [-4.7, 5.32, 43.72], [-4.27, 7.45, 44.32], [-5.2, 10.67, 42.61], [-0.7, 5.11, 42.7], [-5.32, 8.38, 42.58], [-7.43, 7.49, 42.52], [-4.23, 7.53, 40.74], [-4.25, 5.2, 40.85], [-2.08, 8.31, 40.75], [0.12, 4.25, 40.7], [-7.51, 7.46, 38.94], [-5.35, 8.36, 38.91], [-1.0, 5.15, 38.93], [-5.31, 10.71, 38.9], [0.12, 4.35, 37.12], [-2.1, 8.37, 37.1], [-4.26, 5.15, 37.09], [-4.25, 7.46, 37.08], [-5.34, 10.64, 35.3], [-1.01, 5.18, 35.27], [-5.34, 8.33, 35.29], [-7.48, 7.53, 35.25], [-4.22, 7.53, 33.48], [-4.26, 5.18, 33.46], [-2.09, 8.33, 33.44], [0.09, 4.27, 33.44], [-7.49, 7.45, 31.66], [-5.38, 8.41, 31.68], [-1.03, 5.16, 31.65], [-5.29, 10.72, 31.64], [0.15, 4.25, 29.94], [-2.07, 8.35, 29.71], [-4.24, 5.2, 29.78], [-4.25, 7.48, 29.91], [-5.46, 10.55, 28.01], [-3.52, 11.83, 28.4], [-5.55, 8.28, 28.23], [-7.65, 7.67, 27.79], [-2.03, 10.68, 44.65], [-0.18, 2.26, 43.85], [1.81, 5.32, 43.72], [2.24, 7.45, 44.32], [-3.03, 4.3, 42.61], [-2.87, 11.48, 42.7], [1.18, 8.38, 42.58], [-0.92, 7.49, 42.52], [2.28, 7.53, 40.74], [2.26, 5.2, 40.85], [0.09, 1.94, 40.75], [-2.05, 10.62, 40.7], [-1.0, 7.46, 38.94], [1.16, 8.36, 38.91], [-3.17, 11.52, 38.93], [-3.14, 4.34, 38.9], [-2.05, 10.72, 37.12], [0.07, 2.0, 37.1], [2.25, 5.15, 37.09], [2.26, 7.46, 37.08], [-3.17, 4.27, 35.3], [-3.18, 11.55, 35.27], [1.17, 8.33, 35.29], [-0.97, 7.53, 35.25], [2.29, 7.53, 33.48], [2.24, 5.18, 33.46], [0.08, 1.96, 33.44], [-2.08, 10.64, 33.44], [-1.01, 7.47, 31.64], [1.16, 8.35, 31.6], [-3.14, 11.51, 31.6], [-3.17, 4.33, 31.62], [-2.05, 10.73, 29.74], [0.12, 1.92, 29.79], [2.24, 5.11, 29.81], [2.31, 7.42, 29.81], [-2.93, 4.32, 28.14], [-1.0, 5.54, 28.55], [1.14, 8.44, 28.19], [-0.87, 7.63, 27.88]], "relaxed_positions_A": [[-1.57, 10.56, 6.55], [-0.6, 7.38, 6.55], [-4.68, 5.56, 7.82], [-1.83, 8.74, 7.82], [-3.89, 9.69, 7.78], [-2.61, 6.5, 7.78], [-0.55, 7.42, 9.14], [-1.62, 10.61, 9.14], [-3.82, 11.7, 9.97], [-2.69, 8.51, 9.97], [-4.07, 7.21, 11.26], [-2.45, 10.39, 11.26], [-0.37, 9.42, 11.27], [-6.14, 6.23, 11.27], [-2.68, 8.5, 12.55], [-3.83, 11.68, 12.55], [-1.66, 10.61, 13.41], [-0.51, 7.43, 13.41], [-4.61, 5.54, 14.69], [-1.9, 8.72, 14.69], [-3.97, 9.69, 14.69], [-2.54, 6.5, 14.69], [-0.51, 7.43, 15.97], [-1.66, 10.61, 15.97], [-3.83, 11.68, 16.83], [-2.68, 8.5, 16.83], [-4.07, 7.2, 18.11], [-2.44, 10.39, 18.11], [-0.37, 9.42, 18.11], [-6.14, 6.24, 18.11], [-2.68, 8.5, 19.39], [-3.83, 11.68, 19.39], [-1.66, 10.61, 20.25], [-0.51, 7.43, 20.25], [-4.59, 5.57, 21.49], [-1.88, 8.73, 21.52], [-3.97, 9.7, 21.49], [-2.51, 6.51, 21.48], [-0.55, 7.39, 22.87], [-1.56, 10.65, 22.77], [-3.77, 11.62, 23.61], [-2.69, 8.62, 23.6], [-4.02, 7.31, 24.91], [-2.1, 10.57, 24.92], [-0.26, 9.25, 24.97], [-6.23, 6.55, 24.81], [-2.77, 8.87, 26.01], [-3.64, 11.59, 26.05], [2.77, 4.19, 6.55], [-4.94, 7.38, 6.55], [-4.68, 11.93, 7.82], [-6.17, 8.74, 7.82], [0.45, 3.32, 7.78], [-6.95, 6.5, 7.78], [-4.89, 7.42, 9.14], [2.72, 4.24, 9.14], [0.52, 5.33, 9.97], [-7.03, 8.51, 9.97], [0.27, 0.84, 11.26], [1.89, 4.02, 11.26], [-4.71, 9.42, 11.27], [2.54, 6.23, 11.27], [-7.02, 8.5, 12.55], [0.51, 5.31, 12.55], [2.68, 4.24, 13.41], [-4.85, 7.43, 13.41], [-4.61, 11.91, 14.69], [-6.24, 8.72, 14.69], [0.37, 3.32, 14.69], [-6.88, 6.5, 14.69], [-4.85, 7.43, 15.97], [2.68, 4.24, 15.97], [0.51, 5.31, 16.83], [-7.02, 8.5, 16.83], [0.27, 0.83, 18.11], [1.9, 4.02, 18.11], [-4.71, 9.42, 18.11], [2.54, 6.24, 18.11], [-7.02, 8.5, 19.39], [0.51, 5.31, 19.39], [2.68, 4.24, 20.25], [-4.85, 7.43, 20.25], [-4.61, 11.88, 21.53], [-6.26, 8.74, 21.55], [0.35, 3.32, 21.5], [-6.89, 6.53, 21.52], [-4.85, 7.47, 22.78], [2.66, 4.25, 22.83], [0.48, 5.29, 23.7], [1.44, 2.23, 23.7], [0.26, 0.73, 24.94], [1.79, 4.03, 25.01], [-5.11, 9.23, 25.03], [2.57, 6.15, 25.03], [-4.7, 7.44, 26.97], [0.49, 5.27, 26.27], [-1.57, 4.19, 6.55], [-0.6, 1.01, 6.55], [-0.34, 5.56, 7.82], [-1.83, 2.38, 7.82], [-3.89, 3.32, 7.78], [1.73, 6.5, 7.78], [-0.55, 1.05, 9.14], [-1.62, 4.24, 9.14], [-3.82, 5.33, 9.97], [-2.69, 2.14, 9.97], [0.27, 7.21, 11.26], [-2.45, 4.02, 11.26], [-0.37, 3.05, 11.27], [-1.8, 6.23, 11.27], [-2.68, 2.13, 12.55], [-3.83, 5.31, 12.55], [-1.66, 4.24, 13.41], [-0.51, 1.06, 13.41], [-0.27, 5.54, 14.69], [-1.9, 2.35, 14.69], [-3.97, 3.32, 14.69], [1.8, 6.5, 14.69], [-0.51, 1.06, 15.97], [-1.66, 4.24, 15.97], [-3.83, 5.31, 16.83], [-2.68, 2.13, 16.83], [0.27, 7.2, 18.11], [-2.44, 4.02, 18.11], [-0.37, 3.05, 18.11], [-1.8, 6.24, 18.11], [-2.68, 2.13, 19.39], [-3.83, 5.31, 19.39], [-1.66, 4.24, 20.25], [-0.51, 1.06, 20.25], [-0.29, 5.53, 21.53], [-1.9, 2.32, 21.55], [-3.94, 3.29, 21.54], [1.76, 6.51, 21.53], [-0.55, 0.99, 22.82], [-1.61, 4.15, 22.88], [-3.69, 5.35, 23.51], [-2.64, 2.04, 23.8], [0.2, 7.08, 25.06], [-2.57, 3.98, 24.98], [-0.43, 2.99, 25.22], [-1.9, 6.16, 25.12], [1.76, 8.24, 26.47], [-4.43, 5.15, 25.74], [0.15, 4.3, 44.62], [-2.34, 8.62, 43.83], [-4.69, 5.31, 43.7], [-4.26, 7.44, 44.3], [-5.2, 10.66, 42.58], [-0.69, 5.1, 42.67], [-5.32, 8.37, 42.56], [-7.43, 7.48, 42.5], [-4.22, 7.52, 40.72], [-4.24, 5.18, 40.82], [-2.07, 8.29, 40.72], [0.13, 4.24, 40.68], [-7.5, 7.45, 38.91], [-5.34, 8.35, 38.89], [-1.0, 5.14, 38.9], [-5.3, 10.7, 38.87], [0.12, 4.34, 37.1], [-2.09, 8.36, 37.08], [-4.25, 5.14, 37.06], [-4.24, 7.45, 37.05], [-5.33, 10.63, 35.27], [-1.0, 5.17, 35.24], [-5.34, 8.32, 35.26], [-7.47, 7.52, 35.23], [-4.22, 7.52, 33.45], [-4.26, 5.17, 33.43], [-2.08, 8.32, 33.42], [0.1, 4.26, 33.41], [-7.49, 7.44, 31.62], [-5.37, 8.4, 31.66], [-1.02, 5.14, 31.64], [-5.28, 10.72, 31.6], [0.14, 4.28, 29.89], [-2.06, 8.33, 29.68], [-4.23, 5.18, 29.75], [-4.24, 7.47, 29.86], [-5.47, 10.55, 27.97], [-3.5, 11.84, 28.37], [-5.56, 8.27, 28.21], [-7.66, 7.68, 27.73], [-2.02, 10.67, 44.62], [-0.17, 2.25, 43.83], [1.82, 5.31, 43.7], [2.25, 7.44, 44.3], [-3.03, 4.29, 42.58], [-2.86, 11.47, 42.67], [1.19, 8.37, 42.56], [-0.92, 7.48, 42.5], [2.29, 7.52, 40.72], [2.26, 5.18, 40.82], [0.1, 1.92, 40.72], [-2.04, 10.61, 40.68], [-0.99, 7.45, 38.91], [1.17, 8.35, 38.89], [-3.17, 11.51, 38.9], [-3.13, 4.33, 38.87], [-2.05, 10.71, 37.1], [0.08, 1.99, 37.08], [2.26, 5.14, 37.06], [2.27, 7.45, 37.05], [-3.16, 4.26, 35.27], [-3.17, 11.54, 35.24], [1.17, 8.32, 35.26], [-0.96, 7.52, 35.23], [2.29, 7.52, 33.45], [2.25, 5.17, 33.43], [0.09, 1.95, 33.42], [-2.07, 10.63, 33.41], [-1.01, 7.46, 31.6], [1.16, 8.34, 31.58], [-3.13, 11.5, 31.59], [-3.16, 4.32, 31.58], [-2.04, 10.73, 29.71], [0.12, 1.93, 29.75], [2.25, 5.1, 29.78], [2.32, 7.4, 29.78], [-2.94, 4.31, 28.07], [-1.03, 5.53, 28.47], [1.14, 8.42, 28.17], [-0.87, 7.63, 27.81]], "largest_force_eV_per_A": 0.07}, "notes_on_the_results": {"warnings": ["In the slab of CuAlS₂, the elements' potentials have shifted from the bulk's by amounts that differ by 0.32 eV, and their mean places its edges.", "The joined cell has rearranged, moving an atom of F in YF₃ by 2.7 Å, and another search could end elsewhere.", "The crystals have begun to react or mix, and the values include that. These atoms have lost at least half of their shortest bonds to their own crystal, and are bonded to the other: 1 F of YF₃ (from Y to Al)."]}, "run_times": ["structure search with the learned potential PET-MAD and D3 (224 atoms): 748 s on 16 vCPUs (AMD EPYC).", "r²SCAN+rVV10 potentials and edges of a bulk crystal in our DFT code, 2 runs (8 to 16 atoms): 5 to 6 s each on 16 vCPUs (AMD EPYC).", "HSE06 band edges of a bulk crystal in our DFT code, 2 runs (8 to 16 atoms): 9 to 15 s each on 16 vCPUs (AMD EPYC, Intel Xeon).", "r²SCAN+rVV10 relaxation of a slab in our DFT code, 3 runs (80 to 224 atoms): 45 to 1,072 s each on 16 vCPUs (AMD EPYC, Intel Xeon).", "r²SCAN+rVV10 single point of a slab in our DFT code, 3 runs (80 to 224 atoms): 31 to 417 s each on 16 vCPUs (AMD EPYC, Intel Xeon)."]}